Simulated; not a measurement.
{"property": "how strain changes a point defect's energies", "host": "β-Ga2O3", "formula": "Ga2O3", "defect": "Br on a site of O", "symbol": "Br_O", "method": "Plane-wave PAW DFT, in a supercell of 170 sites with one k-point away from Γ, Gaussian smearing of 0.01 eV and no symmetry, at 0 K and without vibrations, dispersion or spin–orbit coupling. Each charge starts from its own lowest site, structure and spin, which a search of many sites, rebonded shapes and random moves had found in r²SCAN and HSE06, without strain. HSE06 relaxed the atoms to 0.005 eV/Å without strain, and to 0.01 at each strain of the series. DD-r²SCAN and r²SCAN each moved the atoms again, without strain. Each method has its own lattice and elastic constants, and its cutoff's middle is 510 eV in HSE06, 570 eV in DD-r²SCAN and 570 eV in r²SCAN. DD-r²SCAN is a dielectric-dependent global hybrid on r²SCAN, whose 26.5% of exact exchange is the inverse of r²SCAN's optical permittivity. G₀W₀ gives only the slope of the host's gap, on r²SCAN's orbitals and lattice and among 4×2×2 k-points, and warned that its gap or screening isn't converged. Each relaxed cell was searched for lower electronic states. A strained one starts from the unstrained structure and magnetic order, so another form may come lower under strain. Dipoles come from the stress less the perfect supercell's, averaged over the defect's own symmetry. Charged formation energies have Kumagai and Oba's correction, with r²SCAN's static permittivity and its slope in the strain. Their dipoles take the band edge's own slope, in place of the program's estimated offset.", "known_error": "Against measurements, and as a share of their mean size, HSE06 missed the volumes of 12 dopants in Si, Ge, GaAs and diamond by 20% on average, the pressure shifts of 16 levels in Si, Ge, GaAs and InP by 19%, and the traceless dipoles of 6 defects in Si and diamond by 26%, with every clear sign right. Most of those levels' shifts are largely the band's own. No other host was checked, and so no oxide or nitride.", "definitions": "Strain and stress are positive in tension. The conventional cell's a lies along x and its b in the plane of x and y, and tensors are listed as xx, yy, zz, yz, xz and xy. The elastic dipole is minus the formation energy's slope in the strain, with the atoms' chemical potentials fixed. The relaxation volume is that energy's slope in the pressure, where 1 Å³ is 6.24 meV/GPa. It's the crystal's change of volume at a fixed number of sites. An atom's listed neighbours are only its nearest, and may leave out bonds that are over about a tenth longer. A charged defect's values depend on where its electrons go, and have the Fermi level tied to the valence band's top unless they name the conduction band. Where a strain splits either edge, dipoles and slopes take its mean, while the series takes the highest valence state and the lowest conduction one. Under biaxial strain the crystal is a film on the named plane with a free face, and under uniaxial stress a bar along the named direction with free sides, both by linear elasticity. The values hold only for the printed form and its copies under the host's symmetry. Any form on an unlike site or along an unlike bond wasn't strained, though it can lie close in energy and have slopes of the other sign.", "notes": ["By the search it can also take the charge +3, at which it wasn't strained."], "host_crystal": {"space_group": "C2/m", "a_b_c_Å": {"HSE06": [12.279, 3.042, 5.808], "DD-r²SCAN": [12.163, 3.017, 5.77], "r²SCAN": [12.256, 3.04, 5.809]}, "β_in_HSE06_degrees": 103.8, "volume_per_atom_Å3": {"HSE06": 10.53, "DD-r²SCAN": 10.28, "r²SCAN": 10.51}, "bulk_modulus_GPa": {"HSE06": 181, "DD-r²SCAN": 197, "r²SCAN": 181}, "elastic_constants_in_HSE06_GPa": {"C11": 246, "C12": 127, "C13": 135, "C15": -19, "C22": 357, "C23": 81, "C25": 14, "C33": 358, "C35": 8, "C44": 52, "C46": 18, "C55": 76, "C66": 99}, "band_gap_eV": {"HSE06": 4.19, "DD-r²SCAN": 5.74, "r²SCAN": 3.02}, "gap_under_pressure_meV_per_GPa": {"HSE06": 46.3, "DD-r²SCAN": 44.7, "r²SCAN": 45.0, "G₀W₀": 53.8}, "dipole_to_add_per_unit_charge_for_the_conduction_band_in_HSE06_eV": [8.4, 7.8, 9.0, 0.0, -0.6, 0.0]}, "states": [{"charge": 1, "net_spin_μB": 0, "structure_in_HSE06": {"point_group_within_0.1_Å": "m", "in_words": "One Br has 3 Ga at 2.40 to 2.46 Å and 2 O at 2.84 Å, and lies 0.44 Å from a site of O, which in the perfect crystal has 3 neighbours at a mean 1.91 Å. The host's other largest moves are Ga by 0.68 Å.", "nearest_atoms_Å": ["Br 0.00 0.00 0.00", "Ga -1.06 0.00 -2.15", "Ga -0.77 1.69 1.60", "Ga -0.76 -1.69 1.61", "O 2.17 1.53 -1.00", "O 2.18 -1.53 -0.99"]}, "Bader_charges_and_volumes_in_HSE06": "Br -0.54 e and 21.8 Å³; the perfect host's Ga +2.01 e and 7.7 Å³; the perfect host's O -1.34 e and 12.4 Å³", "elastic_dipole_eV": {"HSE06": [12.5, 14.2, 20.0, 0.0, 0.3, 0.0], "DD-r²SCAN": [13.6, 15.6, 21.4, 0.0, 0.4, 0.0], "r²SCAN": [12.7, 14.5, 20.1, 0.0, 0.1, 0.0]}, "relaxation_volume_Å3": {"HSE06": 13.3, "DD-r²SCAN": 13.2, "r²SCAN": 13.5}, "relaxation_volume_with_the_Fermi_level_at_the_conduction_band_Å3": {"HSE06": 20.8, "DD-r²SCAN": 20.4, "r²SCAN": 20.7}, "slopes_of_the_formation_energy": {"meV_per_%_of_biaxial_strain": {"(0 0 1)": {"HSE06": -146, "DD-r²SCAN": -158, "r²SCAN": -146}}, "meV_per_%_of_strain_under_uniaxial_stress": {"[1 0 0]": {"HSE06": -20, "DD-r²SCAN": -23, "r²SCAN": -20}}}}], "agreement_of_the_methods": "Each of the defect's volumes and slopes has 3 methods. Of the 4 that aren't close to zero, they agree on every sign, and their range is a median 5% of the largest size.", "series_in_HSE06": {"hydrostatic_pressure": {"volume_change_%": [-1.5, 0.0, 1.5], "pressure_GPa": [2.8, 0.0, -2.63], "band_gap_eV": [4.316, 4.19, 4.065], "charge_+1": {"change_in_formation_energy_meV": [228, 0, -223], "the_same_at_the_conduction_band_meV": [354, 0, -348], "mean_distance_from_Br_to_its_3_nearest_Ga_Å": [2.43, 2.439, 2.448]}}, "biaxial_strain_on_(0 0 1)": {"strain_%": [-2.0, -1.0, 0.0, 1.0, 2.0], "stress_GPa": [-7.17, -3.62, 0.0, 3.62, 7.17], "volume_change_per_unit_strain": 1.39, "band_gap_eV": [4.386, 4.293, 4.19, 4.038, 3.861], "rise_of_the_valence_top_beyond_its_mean_slope_meV": [-2, -1, 0, 41, 98], "charge_+1": {"change_in_formation_energy_meV": [307, 150, 0, -100, -178], "the_same_at_the_conduction_band_meV": [503, 252, 0, -252, -507], "mean_distance_from_Br_to_its_3_nearest_Ga_Å": [2.445, 2.439, 2.439, 2.44, 2.443]}}, "uniaxial_stress_along_[1 0 0]": {"strain_%": [-1.0, 0.0, 1.0], "stress_GPa": [-1.6, 0.0, 1.59], "volume_change_per_unit_strain": 0.39, "band_gap_eV": [4.221, 4.19, 4.157], "charge_+1": {"change_in_formation_energy_meV": [20, 0, -18], "the_same_at_the_conduction_band_meV": [50, 0, -51], "mean_distance_from_Br_to_its_3_nearest_Ga_Å": [2.44, 2.439, 2.438]}}}, "run_times": ["HSE06 relaxation and search for lower states of the perfect supercell, in the DFT code (170 atoms): 29 s on one H200.", "HSE06 relaxation and search for lower states, in the DFT code (170 atoms): 2,376 s on 16 vCPUs (Intel Xeon).", "HSE06 relaxations and searches for lower states under strain of the perfect supercell, in the DFT code, 2 runs (170 atoms): 53 to 57 s each on one H200.", "HSE06 relaxations and searches for lower states under strain of the perfect supercell, in the DFT code (170 atoms): 91 s on one H100.", "HSE06 relaxations and searches for lower states under strain, in the DFT code (170 atoms): 14,385 s on 16 vCPUs (Intel Xeon).", "DD-r²SCAN relaxation and search for lower states of the perfect supercell, in the DFT code (170 atoms): 42 s on one H200.", "DD-r²SCAN relaxation and search for lower states, in the DFT code (170 atoms): 60 s on one H100.", "r²SCAN relaxation and search for lower states of the perfect supercell, in the DFT code (170 atoms): 139 s on 8 vCPUs (AMD EPYC).", "r²SCAN relaxation and search for lower states, in the DFT code (170 atoms): 150 s on 8 vCPUs (AMD EPYC)."]}